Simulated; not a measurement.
{"series": "Thermal ALD from Rh(MeCp)(chd) and CH3OH", "what_changes": "the film or its face", "about": "These values are gathered from the members' own records, and the series may have further members that aren't given here. A pair of members is compared in the methods that have both. The methods disagree on it if two put it in opposite orders, each by more than any stated margin, and it's otherwise too close to tell if one is within that margin. Signs are counted likewise. A percentage is null where the mean size is within the margin. Agreement between methods doesn't show that they're right.", "quantities": [{"quantity": "the lowest temperature at which the precursor by itself goes on depositing its metal, or a carbide, nitride, oxide or phosphide of it, in K", "methods_and_checks": ["Our own mean-field simulations of thermal ALD on one face of the film, every 25 °C from 50 to 650 °C, with rate constants from plane-wave DFT: rev-vdW-DF2's structures and vibrations, and each functional's single points. Doses are 10 Pa of the precursor for 2 s and 100 Pa of each co-reactant for 10 s. optB88-vdW is close kin to rev-vdW-DF2, and RPBE has no dispersion, which can give a molecule a false barrier to landing. The model has only the film's own surface and buries free carbon only where a quantity says so, so it can miss the decomposition that ends a real window. It assumes that by-products never return, so that an uphill cycle can run, that a dose of Si or B limits itself, and that just one layer of a compound film can react in a cycle, and mixes freely. It also assumes that H and a co-reactant's own species don't crowd the precursor's, though in DFT's layers they do. Many windows rest on that, so a note gives rev-vdW-DF2's value with shared crowding where it differs. Each cycle has its own list of steps, whose choice can change a carbon-bearing precursor's growth hundreds of times, and decide whether there is any. A full layer can jam, since a step's products need their whole size in it, which can give a false lack of growth. Growth can be very sensitive to those sizes: making one residue 7% smaller cut one cycle's a hundredfold, and giving fragments that differ only in H their own sizes, in place of one, moved some onsets by over 200 K, in several functionals alike. Growth counts as the film's where it's near its composition, the precursor doesn't go on depositing with its residues, and no one foreign solid stays favoured, with over one atom a nm² of its foreign elements on the face, through all the doses (in unlimited growth, the precursor's) of the last cycle, or of most of the last ones where they swing. One usually is after some dose, so a real film may be impure. Growth doesn't count as self-limited where a longer dose of the precursor, or of a co-reactant with Al or Zn, was found to raise the deposit steeply, to several layers. All four functionals put every checked deposition from a halide, a carbonyl or RuO4 too far uphill, by about half of its enthalpy's mean size, so a lack of growth, or etching, may be false even where they agree. This model missed our pass mark against published processes (70% of each outcome right, and temperatures within 50 K, better than guessing their median and 75% in order). So did an earlier version, whose cases guided its changes. It ran at its own doses, on flat faces, and is fitted to no case, but wasn't built blind to any. Growth counted, self-limited or not, at any temperature that the paper tried, unless one foreign solid stayed favoured. The figures are rev-vdW-DF2's. Its new cases are too few for a pass. Of 6 processes that grew the metal, it grew it in 3, but all of those are just old cases with one more dose. In 6 that grew an oxide or a nitride, it grew no metal, but nothing else either. For 7 precursors, its temperatures of decomposition were a mean 219 K from the published ones (42% of the absolute temperature; +162 K with its sign), or 120 K (23%; +40 K) if their carbon can become graphite, against 85 K for guessing their median. Many of the published ones are only upper bounds, and one is disputed. On the old cases, which are no test of the changes, it grew the metal in 19 of the 24 that did (RPBE in 4, and rev-vdW-DF2 in 2 if every adsorbate crowds every other), and wrongly in 3 of the 11 that didn't. It was off by 78 K (16%; +58 K) in 18 lowest reported temperatures of growth, against 47 K for guessing, and by 267 K (50%; +255 K) in 8 of decomposition, or 126 K (24%; +37 K) with graphite, against 86 K. Temperatures outside 50 to 650 °C count as those ends, and without graphite 9 of the 15 precursors didn't decompose below 650 °C. Most of the processes that grew the metal burn the ligands of Ru, Rh or Ir, and none confirms the model's growth from a chloride, or of a silicide or an aluminide. The model also missed our pass mark on published processes for Co, Cu, Ni, Pt, W and four nitrides, with no silicide or aluminide among them. They were listed beforehand, but the model was then changed after runs on closely related cycles, and a few weren't calculated. In rev-vdW-DF2 it grew the metal in 13 of 15 that did (7 if every adsorbate crowds every other, and 4 in RPBE), though two of those were only a Cu precursor's own decomposition. The count stayed at 13 until more of nitrogen's steps were added, which made it 14, but that came after these results had been seen, so the gain is no test. It grew the metal in just 2 of 12 more that had been set aside as poorer tests. It grew a conducting nitride in 2 of 10 that did, and only from 450 °C. Of 28 that gave an oxide, another nitride or nothing, it wrongly grew the conductor in 11 (4 with that crowding), and nothing in 14. With O₂ or O₃ as the only co-reactant, all 12 processes of Co, Cu, Ni and W really gave oxides, but it gave the metal in 7. It was off by a mean 122 K (23% of the absolute temperature; +89 K with its sign) in 11 lowest reported temperatures of growth, most of all on the nitrides, against 79 K for guessing their median. In 11 temperatures of decomposition, many only bounds and none on Cu or Ni, it was off by 264 K (51%; +264 K), or 135 K (26%; +84 K) with graphite, against 66 K. Those figures count as 650 °C the 2 that didn't grow below that, and the 7 that didn't decompose (1 with graphite)."], "members": [{"member": "Rh(100)", "note": "No temperature can be given in rev-vdW-DF2, r²SCAN+rVV10, optB88-vdW and RPBE. The precursor's carbon has no sink in the model's main runs, so any that stays shuts the face, and limits the growth by assumption. A lack of deposition by the precursor alone, or a window's upper end, is therefore no sign that it's stable. In the other limit, if its carbon can also become graphite with no barrier, which may be too easy, the precursor alone first goes on depositing at 275 °C in rev-vdW-DF2. Only bare C atoms and chains become graphite, so any other fragments can jam the face, and delay that by over 100 K."}, {"member": "Rh(111)", "note": "No temperature can be given in rev-vdW-DF2, r²SCAN+rVV10 and RPBE. The precursor's carbon has no sink in the model's main runs, so any that stays shuts the face, and limits the growth by assumption. A lack of deposition by the precursor alone, or a window's upper end, is therefore no sign that it's stable. In the other limit, if its carbon can also become graphite with no barrier, which may be too easy, the precursor alone first goes on depositing at 375 °C in rev-vdW-DF2. Only bare C atoms and chains become graphite, so any other fragments can jam the face, and delay that by over 100 K.", "optB88-vdW": 848.0}, {"member": "Rh(211)", "note": "No temperature can be given in r²SCAN+rVV10 and RPBE. Perhaps lower in optB88-vdW. With shared crowding, 323 K. At 600 °C in rev-vdW-DF2; 475 and 550 °C in optB88-vdW the deposit rises in step with the precursor's dose, though the precursor alone deposits almost nothing. That run has only the shared steps, and may crowd the precursor's own O, N or Si differently, so either result may be false. In the model all sites are alike, and each fragment and top has the best place that was found, so on this face every site can act as the step's edge, and the terraces have no paths of their own. As the precursor lands, a ligand already lets go of much of its hold on the metal, so its binding includes that, and its first barriers aren't those of the whole molecule. Whether a search finds such a form is partly chance, and can make similar precursors' binding differ by over 2 eV. The precursor's carbon has no sink in the model's main runs, so any that stays shuts the face, and limits the growth by assumption. A lack of deposition by the precursor alone, or a window's upper end, is therefore no sign that it's stable. In the other limit, if its carbon can also become graphite with no barrier, which may be too easy, the precursor alone first goes on depositing at 100 °C in rev-vdW-DF2. Only bare C atoms and chains become graphite, so any other fragments can jam the face, and delay that by over 100 K.", "rev-vdW-DF2": 448.0, "optB88-vdW": 323.0}]}, {"quantity": "the lowest temperature at which one dose of the precursor by itself leaves a C atom a nm² in broken ligands, in K", "methods_and_checks": ["Our own mean-field simulations of thermal ALD on one face of the film, every 25 °C from 50 to 650 °C, with rate constants from plane-wave DFT: rev-vdW-DF2's structures and vibrations, and each functional's single points. Doses are 10 Pa of the precursor for 2 s and 100 Pa of each co-reactant for 10 s. optB88-vdW is close kin to rev-vdW-DF2, and RPBE has no dispersion, which can give a molecule a false barrier to landing. The model has only the film's own surface and buries free carbon only where a quantity says so, so it can miss the decomposition that ends a real window. It assumes that by-products never return, so that an uphill cycle can run, that a dose of Si or B limits itself, and that just one layer of a compound film can react in a cycle, and mixes freely. It also assumes that H and a co-reactant's own species don't crowd the precursor's, though in DFT's layers they do. Many windows rest on that, so a note gives rev-vdW-DF2's value with shared crowding where it differs. Each cycle has its own list of steps, whose choice can change a carbon-bearing precursor's growth hundreds of times, and decide whether there is any. A full layer can jam, since a step's products need their whole size in it, which can give a false lack of growth. Growth can be very sensitive to those sizes: making one residue 7% smaller cut one cycle's a hundredfold, and giving fragments that differ only in H their own sizes, in place of one, moved some onsets by over 200 K, in several functionals alike. Growth counts as the film's where it's near its composition, the precursor doesn't go on depositing with its residues, and no one foreign solid stays favoured, with over one atom a nm² of its foreign elements on the face, through all the doses (in unlimited growth, the precursor's) of the last cycle, or of most of the last ones where they swing. One usually is after some dose, so a real film may be impure. Growth doesn't count as self-limited where a longer dose of the precursor, or of a co-reactant with Al or Zn, was found to raise the deposit steeply, to several layers. All four functionals put every checked deposition from a halide, a carbonyl or RuO4 too far uphill, by about half of its enthalpy's mean size, so a lack of growth, or etching, may be false even where they agree. This model missed our pass mark against published processes (70% of each outcome right, and temperatures within 50 K, better than guessing their median and 75% in order). So did an earlier version, whose cases guided its changes. It ran at its own doses, on flat faces, and is fitted to no case, but wasn't built blind to any. Growth counted, self-limited or not, at any temperature that the paper tried, unless one foreign solid stayed favoured. The figures are rev-vdW-DF2's. Its new cases are too few for a pass. Of 6 processes that grew the metal, it grew it in 3, but all of those are just old cases with one more dose. In 6 that grew an oxide or a nitride, it grew no metal, but nothing else either. For 7 precursors, its temperatures of decomposition were a mean 219 K from the published ones (42% of the absolute temperature; +162 K with its sign), or 120 K (23%; +40 K) if their carbon can become graphite, against 85 K for guessing their median. Many of the published ones are only upper bounds, and one is disputed. On the old cases, which are no test of the changes, it grew the metal in 19 of the 24 that did (RPBE in 4, and rev-vdW-DF2 in 2 if every adsorbate crowds every other), and wrongly in 3 of the 11 that didn't. It was off by 78 K (16%; +58 K) in 18 lowest reported temperatures of growth, against 47 K for guessing, and by 267 K (50%; +255 K) in 8 of decomposition, or 126 K (24%; +37 K) with graphite, against 86 K. Temperatures outside 50 to 650 °C count as those ends, and without graphite 9 of the 15 precursors didn't decompose below 650 °C. Most of the processes that grew the metal burn the ligands of Ru, Rh or Ir, and none confirms the model's growth from a chloride, or of a silicide or an aluminide. The model also missed our pass mark on published processes for Co, Cu, Ni, Pt, W and four nitrides, with no silicide or aluminide among them. They were listed beforehand, but the model was then changed after runs on closely related cycles, and a few weren't calculated. In rev-vdW-DF2 it grew the metal in 13 of 15 that did (7 if every adsorbate crowds every other, and 4 in RPBE), though two of those were only a Cu precursor's own decomposition. The count stayed at 13 until more of nitrogen's steps were added, which made it 14, but that came after these results had been seen, so the gain is no test. It grew the metal in just 2 of 12 more that had been set aside as poorer tests. It grew a conducting nitride in 2 of 10 that did, and only from 450 °C. Of 28 that gave an oxide, another nitride or nothing, it wrongly grew the conductor in 11 (4 with that crowding), and nothing in 14. With O₂ or O₃ as the only co-reactant, all 12 processes of Co, Cu, Ni and W really gave oxides, but it gave the metal in 7. It was off by a mean 122 K (23% of the absolute temperature; +89 K with its sign) in 11 lowest reported temperatures of growth, most of all on the nitrides, against 79 K for guessing their median. In 11 temperatures of decomposition, many only bounds and none on Cu or Ni, it was off by 264 K (51%; +264 K), or 135 K (26%; +84 K) with graphite, against 66 K. Those figures count as 650 °C the 2 that didn't grow below that, and the 7 that didn't decompose (1 with graphite)."], "members": [{"member": "Rh(100)", "note": "None up to 923 K in RPBE. Perhaps lower in rev-vdW-DF2, r²SCAN+rVV10 and optB88-vdW. The precursor's carbon has no sink in the model's main runs, so any that stays shuts the face, and limits the growth by assumption. A lack of deposition by the precursor alone, or a window's upper end, is therefore no sign that it's stable. In the other limit, if its carbon can also become graphite with no barrier, which may be too easy, the precursor alone first goes on depositing at 275 °C in rev-vdW-DF2. Only bare C atoms and chains become graphite, so any other fragments can jam the face, and delay that by over 100 K.", "rev-vdW-DF2": 323.0, "r²SCAN+rVV10": 323.0, "optB88-vdW": 323.0}, {"member": "Rh(111)", "note": "None up to 923 K in RPBE. Perhaps lower in rev-vdW-DF2, r²SCAN+rVV10 and optB88-vdW. The precursor's carbon has no sink in the model's main runs, so any that stays shuts the face, and limits the growth by assumption. A lack of deposition by the precursor alone, or a window's upper end, is therefore no sign that it's stable. In the other limit, if its carbon can also become graphite with no barrier, which may be too easy, the precursor alone first goes on depositing at 375 °C in rev-vdW-DF2. Only bare C atoms and chains become graphite, so any other fragments can jam the face, and delay that by over 100 K.", "rev-vdW-DF2": 323.0, "r²SCAN+rVV10": 323.0, "optB88-vdW": 323.0}, {"member": "Rh(211)", "note": "Perhaps lower in rev-vdW-DF2, r²SCAN+rVV10, optB88-vdW and RPBE. At 600 °C in rev-vdW-DF2; 475 and 550 °C in optB88-vdW the deposit rises in step with the precursor's dose, though the precursor alone deposits almost nothing. That run has only the shared steps, and may crowd the precursor's own O, N or Si differently, so either result may be false. In the model all sites are alike, and each fragment and top has the best place that was found, so on this face every site can act as the step's edge, and the terraces have no paths of their own. As the precursor lands, a ligand already lets go of much of its hold on the metal, so its binding includes that, and its first barriers aren't those of the whole molecule. Whether a search finds such a form is partly chance, and can make similar precursors' binding differ by over 2 eV. The precursor's carbon has no sink in the model's main runs, so any that stays shuts the face, and limits the growth by assumption. A lack of deposition by the precursor alone, or a window's upper end, is therefore no sign that it's stable. In the other limit, if its carbon can also become graphite with no barrier, which may be too easy, the precursor alone first goes on depositing at 100 °C in rev-vdW-DF2. Only bare C atoms and chains become graphite, so any other fragments can jam the face, and delay that by over 100 K.", "rev-vdW-DF2": 323.0, "r²SCAN+rVV10": 323.0, "optB88-vdW": 323.0, "RPBE": 323.0}], "agreement": {"margin": 25.0, "all methods but RPBE": {"on_each_member's_sign": {"agree": 3, "disagree": 0}, "on_each_pair's_order": {"agree": 0, "disagree": 0, "too_close_to_tell": 3}}, "all methods": {"on_each_member's_sign": {"agree": 3, "disagree": 0}, "on_each_pair's_order": {"agree": 0, "disagree": 0, "too_close_to_tell": 3}}, "r²SCAN+rVV10 against rev-vdW-DF2": {"on_each_member's_sign": {"agree": 3, "disagree": 0}, "on_each_pair's_order": {"agree": 0, "disagree": 0, "too_close_to_tell": 3}, "mean_difference": 0.0, "mean_absolute_difference_as_percent_of_the_mean_size": 0.0, "mean_absolute_difference_in_changes_between_members_as_percent_of_their_mean_size": null}, "optB88-vdW against rev-vdW-DF2": {"on_each_member's_sign": {"agree": 3, "disagree": 0}, "on_each_pair's_order": {"agree": 0, "disagree": 0, "too_close_to_tell": 3}, "mean_difference": 0.0, "mean_absolute_difference_as_percent_of_the_mean_size": 0.0, "mean_absolute_difference_in_changes_between_members_as_percent_of_their_mean_size": null}}}, {"quantity": "the lowest temperature at which the precursor by itself goes on depositing if its carbon can also become graphite with no barrier, in K", "methods_and_checks": ["Our own mean-field simulations of thermal ALD on one face of the film, every 25 °C from 50 to 650 °C, with rate constants from plane-wave DFT: rev-vdW-DF2's structures and vibrations, and each functional's single points. Doses are 10 Pa of the precursor for 2 s and 100 Pa of each co-reactant for 10 s. optB88-vdW is close kin to rev-vdW-DF2, and RPBE has no dispersion, which can give a molecule a false barrier to landing. The model has only the film's own surface and buries free carbon only where a quantity says so, so it can miss the decomposition that ends a real window. It assumes that by-products never return, so that an uphill cycle can run, that a dose of Si or B limits itself, and that just one layer of a compound film can react in a cycle, and mixes freely. It also assumes that H and a co-reactant's own species don't crowd the precursor's, though in DFT's layers they do. Many windows rest on that, so a note gives rev-vdW-DF2's value with shared crowding where it differs. Each cycle has its own list of steps, whose choice can change a carbon-bearing precursor's growth hundreds of times, and decide whether there is any. A full layer can jam, since a step's products need their whole size in it, which can give a false lack of growth. Growth can be very sensitive to those sizes: making one residue 7% smaller cut one cycle's a hundredfold, and giving fragments that differ only in H their own sizes, in place of one, moved some onsets by over 200 K, in several functionals alike. Growth counts as the film's where it's near its composition, the precursor doesn't go on depositing with its residues, and no one foreign solid stays favoured, with over one atom a nm² of its foreign elements on the face, through all the doses (in unlimited growth, the precursor's) of the last cycle, or of most of the last ones where they swing. One usually is after some dose, so a real film may be impure. Growth doesn't count as self-limited where a longer dose of the precursor, or of a co-reactant with Al or Zn, was found to raise the deposit steeply, to several layers. All four functionals put every checked deposition from a halide, a carbonyl or RuO4 too far uphill, by about half of its enthalpy's mean size, so a lack of growth, or etching, may be false even where they agree. This model missed our pass mark against published processes (70% of each outcome right, and temperatures within 50 K, better than guessing their median and 75% in order). So did an earlier version, whose cases guided its changes. It ran at its own doses, on flat faces, and is fitted to no case, but wasn't built blind to any. Growth counted, self-limited or not, at any temperature that the paper tried, unless one foreign solid stayed favoured. The figures are rev-vdW-DF2's. Its new cases are too few for a pass. Of 6 processes that grew the metal, it grew it in 3, but all of those are just old cases with one more dose. In 6 that grew an oxide or a nitride, it grew no metal, but nothing else either. For 7 precursors, its temperatures of decomposition were a mean 219 K from the published ones (42% of the absolute temperature; +162 K with its sign), or 120 K (23%; +40 K) if their carbon can become graphite, against 85 K for guessing their median. Many of the published ones are only upper bounds, and one is disputed. On the old cases, which are no test of the changes, it grew the metal in 19 of the 24 that did (RPBE in 4, and rev-vdW-DF2 in 2 if every adsorbate crowds every other), and wrongly in 3 of the 11 that didn't. It was off by 78 K (16%; +58 K) in 18 lowest reported temperatures of growth, against 47 K for guessing, and by 267 K (50%; +255 K) in 8 of decomposition, or 126 K (24%; +37 K) with graphite, against 86 K. Temperatures outside 50 to 650 °C count as those ends, and without graphite 9 of the 15 precursors didn't decompose below 650 °C. Most of the processes that grew the metal burn the ligands of Ru, Rh or Ir, and none confirms the model's growth from a chloride, or of a silicide or an aluminide. The model also missed our pass mark on published processes for Co, Cu, Ni, Pt, W and four nitrides, with no silicide or aluminide among them. They were listed beforehand, but the model was then changed after runs on closely related cycles, and a few weren't calculated. In rev-vdW-DF2 it grew the metal in 13 of 15 that did (7 if every adsorbate crowds every other, and 4 in RPBE), though two of those were only a Cu precursor's own decomposition. The count stayed at 13 until more of nitrogen's steps were added, which made it 14, but that came after these results had been seen, so the gain is no test. It grew the metal in just 2 of 12 more that had been set aside as poorer tests. It grew a conducting nitride in 2 of 10 that did, and only from 450 °C. Of 28 that gave an oxide, another nitride or nothing, it wrongly grew the conductor in 11 (4 with that crowding), and nothing in 14. With O₂ or O₃ as the only co-reactant, all 12 processes of Co, Cu, Ni and W really gave oxides, but it gave the metal in 7. It was off by a mean 122 K (23% of the absolute temperature; +89 K with its sign) in 11 lowest reported temperatures of growth, most of all on the nitrides, against 79 K for guessing their median. In 11 temperatures of decomposition, many only bounds and none on Cu or Ni, it was off by 264 K (51%; +264 K), or 135 K (26%; +84 K) with graphite, against 66 K. Those figures count as 650 °C the 2 that didn't grow below that, and the 7 that didn't decompose (1 with graphite)."], "members": [{"member": "Rh(100)", "note": "No temperature can be given in RPBE. The precursor's carbon has no sink in the model's main runs, so any that stays shuts the face, and limits the growth by assumption. A lack of deposition by the precursor alone, or a window's upper end, is therefore no sign that it's stable. In the other limit, if its carbon can also become graphite with no barrier, which may be too easy, the precursor alone first goes on depositing at 275 °C in rev-vdW-DF2. Only bare C atoms and chains become graphite, so any other fragments can jam the face, and delay that by over 100 K.", "rev-vdW-DF2": 548.0, "r²SCAN+rVV10": 573.0, "optB88-vdW": 548.0}, {"member": "Rh(111)", "note": "No temperature can be given in RPBE. The precursor's carbon has no sink in the model's main runs, so any that stays shuts the face, and limits the growth by assumption. A lack of deposition by the precursor alone, or a window's upper end, is therefore no sign that it's stable. In the other limit, if its carbon can also become graphite with no barrier, which may be too easy, the precursor alone first goes on depositing at 375 °C in rev-vdW-DF2. Only bare C atoms and chains become graphite, so any other fragments can jam the face, and delay that by over 100 K.", "rev-vdW-DF2": 648.0, "r²SCAN+rVV10": 673.0, "optB88-vdW": 648.0}, {"member": "Rh(211)", "note": "No temperature can be given in RPBE. Perhaps lower in optB88-vdW. With shared crowding, 323 K. At 600 °C in rev-vdW-DF2; 475 and 550 °C in optB88-vdW the deposit rises in step with the precursor's dose, though the precursor alone deposits almost nothing. That run has only the shared steps, and may crowd the precursor's own O, N or Si differently, so either result may be false. In the model all sites are alike, and each fragment and top has the best place that was found, so on this face every site can act as the step's edge, and the terraces have no paths of their own. As the precursor lands, a ligand already lets go of much of its hold on the metal, so its binding includes that, and its first barriers aren't those of the whole molecule. Whether a search finds such a form is partly chance, and can make similar precursors' binding differ by over 2 eV. The precursor's carbon has no sink in the model's main runs, so any that stays shuts the face, and limits the growth by assumption. A lack of deposition by the precursor alone, or a window's upper end, is therefore no sign that it's stable. In the other limit, if its carbon can also become graphite with no barrier, which may be too easy, the precursor alone first goes on depositing at 100 °C in rev-vdW-DF2. Only bare C atoms and chains become graphite, so any other fragments can jam the face, and delay that by over 100 K.", "rev-vdW-DF2": 373.0, "r²SCAN+rVV10": 548.0, "optB88-vdW": 323.0}], "agreement": {"margin": 25.0, "all methods": {"on_each_member's_sign": {"agree": 3, "disagree": 0}, "on_each_pair's_order": {"agree": 2, "disagree": 0, "too_close_to_tell": 1}}, "r²SCAN+rVV10 against rev-vdW-DF2": {"on_each_member's_sign": {"agree": 3, "disagree": 0}, "on_each_pair's_order": {"agree": 2, "disagree": 0, "too_close_to_tell": 1}, "mean_difference": 75.0, "mean_absolute_difference_as_percent_of_the_mean_size": 14.3, "mean_absolute_difference_in_changes_between_members_as_percent_of_their_mean_size": 54.5}, "optB88-vdW against rev-vdW-DF2": {"on_each_member's_sign": {"agree": 3, "disagree": 0}, "on_each_pair's_order": {"agree": 3, "disagree": 0}, "mean_difference": -16.7, "mean_absolute_difference_as_percent_of_the_mean_size": 3.2, "mean_absolute_difference_in_changes_between_members_as_percent_of_their_mean_size": 18.2}}}, {"quantity": "the width of the film's window of self-limited growth up to 400 °C, in K (25 for each temperature in it)", "methods_and_checks": ["Our own mean-field simulations of thermal ALD on one face of the film, every 25 °C from 50 to 650 °C, with rate constants from plane-wave DFT: rev-vdW-DF2's structures and vibrations, and each functional's single points. Doses are 10 Pa of the precursor for 2 s and 100 Pa of each co-reactant for 10 s. optB88-vdW is close kin to rev-vdW-DF2, and RPBE has no dispersion, which can give a molecule a false barrier to landing. The model has only the film's own surface and buries free carbon only where a quantity says so, so it can miss the decomposition that ends a real window. It assumes that by-products never return, so that an uphill cycle can run, that a dose of Si or B limits itself, and that just one layer of a compound film can react in a cycle, and mixes freely. It also assumes that H and a co-reactant's own species don't crowd the precursor's, though in DFT's layers they do. Many windows rest on that, so a note gives rev-vdW-DF2's value with shared crowding where it differs. Each cycle has its own list of steps, whose choice can change a carbon-bearing precursor's growth hundreds of times, and decide whether there is any. A full layer can jam, since a step's products need their whole size in it, which can give a false lack of growth. Growth can be very sensitive to those sizes: making one residue 7% smaller cut one cycle's a hundredfold, and giving fragments that differ only in H their own sizes, in place of one, moved some onsets by over 200 K, in several functionals alike. Growth counts as the film's where it's near its composition, the precursor doesn't go on depositing with its residues, and no one foreign solid stays favoured, with over one atom a nm² of its foreign elements on the face, through all the doses (in unlimited growth, the precursor's) of the last cycle, or of most of the last ones where they swing. One usually is after some dose, so a real film may be impure. Growth doesn't count as self-limited where a longer dose of the precursor, or of a co-reactant with Al or Zn, was found to raise the deposit steeply, to several layers. All four functionals put every checked deposition from a halide, a carbonyl or RuO4 too far uphill, by about half of its enthalpy's mean size, so a lack of growth, or etching, may be false even where they agree. This model missed our pass mark against published processes (70% of each outcome right, and temperatures within 50 K, better than guessing their median and 75% in order). So did an earlier version, whose cases guided its changes. It ran at its own doses, on flat faces, and is fitted to no case, but wasn't built blind to any. Growth counted, self-limited or not, at any temperature that the paper tried, unless one foreign solid stayed favoured. The figures are rev-vdW-DF2's. Its new cases are too few for a pass. Of 6 processes that grew the metal, it grew it in 3, but all of those are just old cases with one more dose. In 6 that grew an oxide or a nitride, it grew no metal, but nothing else either. For 7 precursors, its temperatures of decomposition were a mean 219 K from the published ones (42% of the absolute temperature; +162 K with its sign), or 120 K (23%; +40 K) if their carbon can become graphite, against 85 K for guessing their median. Many of the published ones are only upper bounds, and one is disputed. On the old cases, which are no test of the changes, it grew the metal in 19 of the 24 that did (RPBE in 4, and rev-vdW-DF2 in 2 if every adsorbate crowds every other), and wrongly in 3 of the 11 that didn't. It was off by 78 K (16%; +58 K) in 18 lowest reported temperatures of growth, against 47 K for guessing, and by 267 K (50%; +255 K) in 8 of decomposition, or 126 K (24%; +37 K) with graphite, against 86 K. Temperatures outside 50 to 650 °C count as those ends, and without graphite 9 of the 15 precursors didn't decompose below 650 °C. Most of the processes that grew the metal burn the ligands of Ru, Rh or Ir, and none confirms the model's growth from a chloride, or of a silicide or an aluminide. The model also missed our pass mark on published processes for Co, Cu, Ni, Pt, W and four nitrides, with no silicide or aluminide among them. They were listed beforehand, but the model was then changed after runs on closely related cycles, and a few weren't calculated. In rev-vdW-DF2 it grew the metal in 13 of 15 that did (7 if every adsorbate crowds every other, and 4 in RPBE), though two of those were only a Cu precursor's own decomposition. The count stayed at 13 until more of nitrogen's steps were added, which made it 14, but that came after these results had been seen, so the gain is no test. It grew the metal in just 2 of 12 more that had been set aside as poorer tests. It grew a conducting nitride in 2 of 10 that did, and only from 450 °C. Of 28 that gave an oxide, another nitride or nothing, it wrongly grew the conductor in 11 (4 with that crowding), and nothing in 14. With O₂ or O₃ as the only co-reactant, all 12 processes of Co, Cu, Ni and W really gave oxides, but it gave the metal in 7. It was off by a mean 122 K (23% of the absolute temperature; +89 K with its sign) in 11 lowest reported temperatures of growth, most of all on the nitrides, against 79 K for guessing their median. In 11 temperatures of decomposition, many only bounds and none on Cu or Ni, it was off by 264 K (51%; +264 K), or 135 K (26%; +84 K) with graphite, against 66 K. Those figures count as 650 °C the 2 that didn't grow below that, and the 7 that didn't decompose (1 with graphite)."], "members": [{"member": "Rh(100)", "note": "The precursor's carbon has no sink in the model's main runs, so any that stays shuts the face, and limits the growth by assumption. A lack of deposition by the precursor alone, or a window's upper end, is therefore no sign that it's stable. In the other limit, if its carbon can also become graphite with no barrier, which may be too easy, the precursor alone first goes on depositing at 275 °C in rev-vdW-DF2. Only bare C atoms and chains become graphite, so any other fragments can jam the face, and delay that by over 100 K.", "rev-vdW-DF2": 0.0, "r²SCAN+rVV10": 0.0, "optB88-vdW": 0.0, "RPBE": 0.0}, {"member": "Rh(111)", "note": "The precursor's carbon has no sink in the model's main runs, so any that stays shuts the face, and limits the growth by assumption. A lack of deposition by the precursor alone, or a window's upper end, is therefore no sign that it's stable. In the other limit, if its carbon can also become graphite with no barrier, which may be too easy, the precursor alone first goes on depositing at 375 °C in rev-vdW-DF2. Only bare C atoms and chains become graphite, so any other fragments can jam the face, and delay that by over 100 K.", "rev-vdW-DF2": 0.0, "r²SCAN+rVV10": 0.0, "optB88-vdW": 0.0, "RPBE": 0.0}, {"member": "Rh(211)", "note": "At 600 °C in rev-vdW-DF2; 475 and 550 °C in optB88-vdW the deposit rises in step with the precursor's dose, though the precursor alone deposits almost nothing. That run has only the shared steps, and may crowd the precursor's own O, N or Si differently, so either result may be false. In the model all sites are alike, and each fragment and top has the best place that was found, so on this face every site can act as the step's edge, and the terraces have no paths of their own. As the precursor lands, a ligand already lets go of much of its hold on the metal, so its binding includes that, and its first barriers aren't those of the whole molecule. Whether a search finds such a form is partly chance, and can make similar precursors' binding differ by over 2 eV. The precursor's carbon has no sink in the model's main runs, so any that stays shuts the face, and limits the growth by assumption. A lack of deposition by the precursor alone, or a window's upper end, is therefore no sign that it's stable. In the other limit, if its carbon can also become graphite with no barrier, which may be too easy, the precursor alone first goes on depositing at 100 °C in rev-vdW-DF2. Only bare C atoms and chains become graphite, so any other fragments can jam the face, and delay that by over 100 K. Growth counts as self-limited at 100, 325 and 525 to 575 °C in rev-vdW-DF2; 200 to 300, 400 to 450 and 500 °C in optB88-vdW, though it's unlimited at a lower temperature. Only thresholds tell the two apart, so it may still rise in step with the dose. ", "rev-vdW-DF2": 0.0, "r²SCAN+rVV10": 0.0, "optB88-vdW": 0.0, "RPBE": 0.0}], "agreement": {"margin": 25.0, "all methods but RPBE": {"on_each_member's_sign": {"agree": 0, "disagree": 0, "too_close_to_tell": 3}, "on_each_pair's_order": {"agree": 0, "disagree": 0, "too_close_to_tell": 3}}, "all methods": {"on_each_member's_sign": {"agree": 0, "disagree": 0, "too_close_to_tell": 3}, "on_each_pair's_order": {"agree": 0, "disagree": 0, "too_close_to_tell": 3}}, "r²SCAN+rVV10 against rev-vdW-DF2": {"on_each_member's_sign": {"agree": 0, "disagree": 0, "too_close_to_tell": 3}, "on_each_pair's_order": {"agree": 0, "disagree": 0, "too_close_to_tell": 3}, "mean_difference": 0.0, "mean_absolute_difference_as_percent_of_the_mean_size": null, "mean_absolute_difference_in_changes_between_members_as_percent_of_their_mean_size": null}, "optB88-vdW against rev-vdW-DF2": {"on_each_member's_sign": {"agree": 0, "disagree": 0, "too_close_to_tell": 3}, "on_each_pair's_order": {"agree": 0, "disagree": 0, "too_close_to_tell": 3}, "mean_difference": 0.0, "mean_absolute_difference_as_percent_of_the_mean_size": null, "mean_absolute_difference_in_changes_between_members_as_percent_of_their_mean_size": null}, "RPBE against rev-vdW-DF2": {"on_each_member's_sign": {"agree": 0, "disagree": 0, "too_close_to_tell": 3}, "on_each_pair's_order": {"agree": 0, "disagree": 0, "too_close_to_tell": 3}, "mean_difference": 0.0, "mean_absolute_difference_as_percent_of_the_mean_size": null, "mean_absolute_difference_in_changes_between_members_as_percent_of_their_mean_size": null}}}]}